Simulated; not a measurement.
{"material": "Fm-3m MgS(100) on P2₁/c La₂SiO₅(100)", "family": "junctions of semiconductors and insulators", "design": {"substrate": "La2SiO5", "film": "MgS", "fit": 1}, "method": "One abrupt interface between two stoichiometric slabs in vacuum, at 0 K, with the film strained to the substrate. Indices are on the axes of each space group's standard setting. Each crystal was relaxed beforehand in r²SCAN+rVV10 in VASP. The learned potential PET-MAD ranked its faces and endings, and with D3 chose the arrangement, and but for magnetic metals and some other magnets set the film's thinning and inner displacements and each slab's far face, which DFT holds as they are. r²SCAN+rVV10 in our DFT code (PAW, 480 eV, dipole correction) relaxed up to 6 Å on each side of the interface, and the same atoms of each slab alone, for up to three pairs of endings. The values are those of the pair with the highest work of separation less the cost of its two cuts, which is the potential's less what the bare slabs gain in DFT. Band edges are those of the unstrained bulk crystals in HSE06, plus any spin–orbit shift from r²SCAN in VASP, lined up by the atoms' potentials in each slab's middle, and followed to the interface along any field there.", "check_against_measurements": {"summary": "The valence offsets were compared with published measurements on 103 pairs, whatever face was measured, and the conduction offsets on 40, many of them derived from measured gaps. They were 0.91 and 0.93 eV off (root mean square). Half of the valence offsets were within 0.38 eV, but 19 missed by over 1 eV, and the worst by 3.9 eV. Sorted afterwards, those with a face that is said to be made neutral by a partly filled plane, or with a warning of a field, did no better than predicting no change, and those with a gap of over 6 eV were about 1.2 eV off. The work and the dipole are unchecked. About a fifth of the library was added after this comparison: most of its magnets, ordered alloys and semimetals, every crystal of over 24 atoms, and those with Pr, Nd or a noble gas.", "properties": {"valence offset": {"bar": "missed, with a mean error in a change of 0.92 eV, against a bar of 0.35 and 1.76 for predicting no change", "least_change_taken_as_resolved": "0.95 eV"}, "conduction offset": {"bar": "missed, with a mean error in a change of 0.70 eV, against a bar of 0.35 and 1.42 for predicting no change", "least_change_taken_as_resolved": "0.95 eV"}}}, "known_limit": "Our DFT code often warns that a k-mesh, which is shifted off Γ, lacks the crystal's symmetry. For 107 bulk crystals with that warning, the HSE06 gaps were within 0.1 eV of VASP's. Its effect on the slabs is untested.", "warnings": ["Only those faces of La₂SiO₅ that have small cells were tried, so it may have one of lower energy.", "Nothing tests how far the two crystals would react in time, or whether this interface could be grown. Other faces, endings or oxygen contents can give very different values."], "substrate": {"formula": "La2SiO5", "space_group": "P2_1/c", "lattice_lengths_A": [9.279, 7.502, 7.012], "face": "(100)", "cells_in_the_ending": 1, "outer_planes_before_relaxing": "La₂O₂, O₂ at 0.4 Å, Si₂O₂ at 1.0 Å, O₄ at 2.6 Å", "on_the_relaxed_bare_face": "each element's outermost atom lies at a depth of 0.0 Å for O, 0.1 Å for La and 0.6 Å for Si", "hse06_gap_eV": 6.24, "r2scan_rvv10_gap_without_spin_orbit_coupling_eV": 5.07, "spin_orbit_coupling_included": true, "bare_ionisation_energy_eV": 6.05, "bare_electron_affinity_eV": -0.2}, "film": {"formula": "MgS", "space_group": "Fm-3m", "lattice_lengths_A": [5.18, 5.18, 5.18], "face": "(100)", "cells_in_the_ending": 1, "outer_planes_before_relaxing": "MgS, MgS at 2.6 Å", "on_the_relaxed_bare_face": "each element's outermost atom lies at a depth of 0.0 Å for S and 0.2 Å for Mg", "note": "The lattice lengths are the unstrained crystal's, and the bare levels the strained film's.", "hse06_gap_eV": 3.83, "r2scan_rvv10_gap_without_spin_orbit_coupling_eV": 3.46, "spin_orbit_coupling_included": false, "bare_ionisation_energy_eV": 6.0, "bare_electron_affinity_eV": 2.17}, "fit": "4 cells of MgS(100) on 1 of La₂SiO₅(100), with [01-1] along [001], in 52.6 Å² and 152 atoms; the film is strained by +2.4% and −4.3% in the plane and +0.7% along its normal", "values": {"valence_offset_eV": 1.68, "conduction_offset_eV": -0.73, "work_of_separation_J_per_m2": 0.95, "shortest_distance_across_A": 2.0, "interface_dipole_eV": 1.63, "alignment": "straddling (type I), with the lower conduction edge in MgS and the higher valence edge in MgS"}, "standard_errors": {}, "definitions": {"valence_offset_eV": "The film's valence edge less the substrate's.", "conduction_offset_eV": "The film's conduction edge less the substrate's.", "work_of_separation_J_per_m2": "The energy to part the interface into two relaxed slabs, with the film still strained.", "shortest_distance_across_A": "The shortest distance between an atom of the substrate and one of the film.", "interface_dipole_eV": "How far joining raises the film's levels against the substrate's, from where a common vacuum level puts them."}, "search": ["the learned potential PET-MAD, with D3's dispersion, relaxed 32 placings, and has a work of separation of 0.99 J/m² for this one", "La₂SiO₅ ends, before relaxing and in one cell of its face, in La₂O₂, O₂ at 0.4 Å, Si₂O₂ at 1.0 Å, O₄ at 2.6 Å", "MgS ends, before relaxing and in one cell of its face, in MgS, MgS at 2.6 Å"], "other_endings": [], "bonding": "shortest distance across 2.00 Å (Mg–O, the film's atom first); contacts within 1.17 times their covalent radii and 0.7 Å of both atoms' shortest: Mg–O 3.8 per nm² at 2.00 Å, S–La 7.6 per nm² at 3.24–3.38 Å, Mg–La 3.8 per nm² at 3.40 Å", "structure": {"cell_A": [[7.012, 0.0, 0.0], [0.0, 7.502, 0.0], [0.0, 0.0, 56.0]], "symbols": "O O La La O O Si Si O O O O O O La La La La O O O O O O Si Si O O La La O O O O La La O O Si Si O O O O O O La La La La O O O O O O Si Si O O La La O O O O La La O O Si Si O O O O O O La La La La O O O O O O Si Si O O La La O O Mg S Mg S Mg S Mg S Mg S Mg S Mg S Mg S Mg S Mg S Mg S Mg S Mg S Mg S Mg S Mg S Mg S Mg S Mg S Mg S Mg S Mg S Mg S Mg S Mg S Mg S Mg S Mg S", "substrate_atoms": 96, "positions_from_the_learned_potential_A": [[3.19, 2.06, 6.71], [6.69, 1.68, 6.72], [3.08, 4.42, 6.69], [6.58, 6.83, 6.69], [5.38, 4.18, 6.67], [1.88, 7.06, 6.67], [3.0, 0.57, 7.3], [6.5, 3.17, 7.3], [0.81, 4.18, 7.34], [4.32, 7.07, 7.34], [2.75, 0.82, 8.94], [6.26, 2.93, 8.95], [3.13, 4.63, 8.94], [6.64, 6.61, 8.94], [0.79, 4.69, 9.82], [4.3, 6.56, 9.82], [4.02, 2.74, 10.07], [0.52, 1.01, 10.07], [1.76, 2.82, 10.95], [5.26, 0.93, 10.95], [2.02, 6.49, 11.02], [5.53, 4.76, 11.02], [4.12, 3.22, 12.53], [0.61, 0.53, 12.53], [1.83, 6.92, 12.58], [5.33, 4.34, 12.58], [6.6, 3.47, 13.16], [3.09, 0.28, 13.16], [1.92, 2.6, 13.38], [5.43, 1.15, 13.38], [1.59, 5.65, 13.54], [5.09, 5.61, 13.54], [0.29, 1.86, 15.17], [3.79, 1.89, 15.17], [6.96, 4.91, 15.33], [3.46, 6.35, 15.33], [2.29, 4.03, 15.55], [5.79, 7.22, 15.55], [0.05, 0.58, 16.12], [3.55, 3.17, 16.12], [4.77, 4.28, 16.18], [1.26, 6.97, 16.18], [6.86, 0.99, 17.7], [3.36, 2.76, 17.7], [0.12, 4.7, 17.76], [3.62, 6.55, 17.76], [4.86, 4.69, 18.65], [1.36, 6.57, 18.65], [1.06, 2.82, 18.85], [4.57, 0.94, 18.85], [5.81, 2.8, 19.74], [2.3, 0.95, 19.74], [6.07, 6.51, 19.8], [2.57, 4.74, 19.8], [1.16, 3.22, 21.33], [4.66, 0.53, 21.33], [5.88, 6.92, 21.38], [2.37, 4.34, 21.38], [3.64, 3.47, 21.96], [0.13, 0.28, 21.96], [5.97, 2.6, 22.17], [2.47, 1.15, 22.17], [5.64, 5.65, 22.33], [2.13, 5.61, 22.33], [4.34, 1.86, 23.96], [0.83, 1.89, 23.96], [4.0, 4.91, 24.12], [0.5, 6.35, 24.12], [6.34, 4.03, 24.34], [2.83, 7.22, 24.34], [4.1, 0.58, 24.92], [0.59, 3.17, 24.92], [1.8, 4.28, 24.97], [5.31, 6.97, 24.97], [3.91, 0.99, 26.49], [0.4, 2.76, 26.49], [4.18, 4.68, 26.53], [0.68, 6.57, 26.52], [1.89, 4.72, 27.42], [5.4, 6.53, 27.42], [5.13, 2.82, 27.69], [1.63, 0.92, 27.69], [2.83, 2.85, 28.51], [6.34, 0.9, 28.51], [3.16, 6.46, 28.65], [6.68, 4.8, 28.65], [5.13, 3.38, 30.1], [1.63, 0.39, 30.1], [2.99, 6.96, 30.23], [6.5, 4.29, 30.23], [0.6, 3.14, 30.56], [4.11, 0.6, 30.55], [2.92, 2.97, 30.83], [6.43, 0.77, 30.83], [2.98, 5.66, 31.2], [6.49, 5.59, 31.2], [6.73, 5.63, 49.14], [4.97, 7.5, 49.33], [4.97, 0.0, 46.71], [6.73, 1.87, 46.63], [3.22, 1.88, 44.05], [4.98, 0.0, 44.05], [4.98, 0.0, 41.45], [3.22, 5.63, 41.45], [3.22, 1.88, 38.84], [4.98, 0.0, 38.84], [5.0, 7.44, 36.22], [3.22, 1.86, 36.33], [3.26, 1.75, 33.96], [5.03, 0.0, 33.6], [3.22, 5.63, 49.14], [1.47, 7.5, 49.33], [1.47, 0.0, 46.71], [3.22, 1.87, 46.63], [6.73, 1.88, 44.05], [1.47, 0.0, 44.05], [1.47, 0.0, 41.45], [6.73, 5.63, 41.45], [6.73, 1.88, 38.84], [1.47, 0.0, 38.84], [1.44, 7.45, 36.2], [6.73, 1.89, 36.33], [6.77, 2.0, 33.96], [1.4, 0.17, 33.44], [6.73, 1.88, 49.14], [4.97, 3.75, 49.33], [4.97, 3.75, 46.71], [6.73, 5.63, 46.63], [3.22, 5.63, 44.05], [4.98, 3.75, 44.05], [4.98, 3.75, 41.45], [3.22, 1.88, 41.45], [3.22, 5.63, 38.84], [4.98, 3.75, 38.84], [4.95, 3.8, 36.2], [3.22, 5.65, 36.15], [3.17, 5.74, 33.2], [4.91, 3.58, 33.44], [3.22, 1.88, 49.14], [1.47, 3.75, 49.33], [1.47, 3.75, 46.71], [3.22, 5.63, 46.63], [6.73, 5.63, 44.05], [1.47, 3.75, 44.05], [1.47, 3.75, 41.45], [6.73, 1.88, 41.45], [6.73, 5.63, 38.84], [1.47, 3.75, 38.84], [1.5, 3.82, 36.22], [6.73, 5.6, 36.15], [6.68, 5.51, 33.21], [1.53, 3.75, 33.6]], "relaxed_positions_A": [[3.19, 2.06, 6.71], [6.69, 1.68, 6.72], [3.08, 4.42, 6.69], [6.58, 6.83, 6.69], [5.38, 4.18, 6.67], [1.88, 7.06, 6.67], [3.0, 0.57, 7.3], [6.5, 3.17, 7.3], [0.81, 4.18, 7.34], [4.32, 7.07, 7.34], [2.75, 0.82, 8.94], [6.26, 2.93, 8.95], [3.13, 4.63, 8.94], [6.64, 6.61, 8.94], [0.79, 4.69, 9.82], [4.3, 6.56, 9.82], [4.02, 2.74, 10.07], [0.52, 1.01, 10.07], [1.76, 2.82, 10.95], [5.26, 0.93, 10.95], [2.02, 6.49, 11.02], [5.53, 4.76, 11.02], [4.12, 3.22, 12.53], [0.61, 0.53, 12.53], [1.83, 6.92, 12.58], [5.33, 4.34, 12.58], [6.6, 3.47, 13.16], [3.09, 0.28, 13.16], [1.92, 2.6, 13.38], [5.43, 1.15, 13.38], [1.59, 5.65, 13.54], [5.09, 5.61, 13.54], [0.29, 1.86, 15.17], [3.79, 1.89, 15.17], [6.96, 4.91, 15.33], [3.46, 6.35, 15.33], [2.29, 4.03, 15.55], [5.79, 7.22, 15.55], [0.05, 0.58, 16.12], [3.55, 3.17, 16.12], [4.77, 4.28, 16.18], [1.26, 6.97, 16.18], [6.86, 0.99, 17.7], [3.36, 2.76, 17.7], [0.12, 4.7, 17.76], [3.62, 6.55, 17.76], [4.86, 4.69, 18.65], [1.36, 6.57, 18.65], [1.06, 2.82, 18.85], [4.57, 0.94, 18.85], [5.81, 2.8, 19.74], [2.3, 0.95, 19.74], [6.07, 6.51, 19.8], [2.57, 4.74, 19.8], [1.16, 3.22, 21.33], [4.66, 0.53, 21.33], [5.88, 6.92, 21.38], [2.37, 4.34, 21.38], [3.64, 3.47, 21.96], [0.13, 0.28, 21.96], [5.97, 2.6, 22.17], [2.47, 1.15, 22.17], [5.64, 5.65, 22.33], [2.13, 5.61, 22.33], [4.34, 1.86, 23.96], [0.83, 1.89, 23.96], [4.0, 4.91, 24.12], [0.5, 6.35, 24.12], [6.34, 4.03, 24.34], [2.83, 7.22, 24.34], [4.1, 0.58, 24.92], [0.59, 3.17, 24.92], [1.8, 4.28, 24.97], [5.31, 6.97, 24.97], [3.9, 0.99, 26.5], [0.4, 2.76, 26.5], [4.18, 4.67, 26.54], [0.67, 6.58, 26.54], [1.89, 4.72, 27.42], [5.39, 6.54, 27.42], [5.14, 2.83, 27.7], [1.63, 0.92, 27.69], [2.84, 2.85, 28.53], [6.35, 0.9, 28.53], [3.15, 6.46, 28.65], [6.66, 4.79, 28.66], [5.15, 3.35, 30.13], [1.64, 0.4, 30.13], [2.99, 6.95, 30.24], [6.5, 4.3, 30.24], [0.61, 3.16, 30.58], [4.12, 0.59, 30.58], [2.93, 2.94, 30.84], [6.44, 0.81, 30.84], [2.97, 5.65, 31.21], [6.48, 5.6, 31.21], [6.73, 5.63, 49.22], [4.98, 7.5, 49.41], [4.98, -0.0, 46.79], [6.74, 1.87, 46.7], [3.23, 1.88, 44.13], [4.98, 0.0, 44.13], [4.98, 0.0, 41.52], [3.23, 5.63, 41.52], [3.23, 1.88, 38.91], [4.98, 0.0, 38.91], [5.01, 7.43, 36.28], [3.23, 1.86, 36.39], [3.26, 1.76, 34.01], [5.04, 0.01, 33.65], [3.23, 5.63, 49.22], [1.48, 7.5, 49.41], [1.48, -0.0, 46.79], [3.23, 1.87, 46.7], [6.74, 1.88, 44.13], [1.48, 0.0, 44.13], [1.48, 0.0, 41.52], [6.74, 5.63, 41.52], [6.74, 1.88, 38.91], [1.48, 0.0, 38.91], [1.45, 7.44, 36.25], [6.74, 1.89, 36.39], [6.77, 1.99, 34.01], [1.42, 0.16, 33.49], [6.73, 1.87, 49.22], [4.98, 3.75, 49.41], [4.98, 3.75, 46.79], [6.74, 5.62, 46.7], [3.23, 5.63, 44.13], [4.98, 3.75, 44.13], [4.98, 3.75, 41.52], [3.23, 1.88, 41.52], [3.23, 5.63, 38.91], [4.98, 3.75, 38.91], [4.96, 3.81, 36.25], [3.23, 5.65, 36.23], [3.18, 5.75, 33.19], [4.92, 3.6, 33.49], [3.23, 1.87, 49.22], [1.48, 3.75, 49.41], [1.48, 3.75, 46.79], [3.23, 5.62, 46.7], [6.74, 5.63, 44.13], [1.48, 3.75, 44.13], [1.48, 3.75, 41.52], [6.74, 1.88, 41.52], [6.74, 5.63, 38.91], [1.48, 3.75, 38.91], [1.51, 3.82, 36.28], [6.74, 5.6, 36.23], [6.69, 5.5, 33.2], [1.53, 3.74, 33.65]], "largest_force_eV_per_A": 0.013}, "run_times": ["structure search with the learned potential PET-MAD and D3 (152 atoms): 288 s on 16 vCPUs (AMD EPYC).", "r²SCAN+rVV10 potentials and edges of a bulk crystal in our DFT code, 2 runs (2 to 32 atoms): 3 to 19 s each on 16 vCPUs (AMD EPYC, Intel Xeon).", "HSE06 band edges of a bulk crystal in our DFT code (32 atoms): 12 s on 60 vCPUs (AMD EPYC).", "HSE06 band edges of a bulk crystal in our DFT code (2 atoms): 4 s on 16 vCPUs (AMD EPYC).", "r²SCAN+rVV10 relaxation of a slab in our DFT code, 3 runs (56 to 152 atoms): 35 to 225 s each on 16 vCPUs (AMD EPYC).", "r²SCAN+rVV10 single point of a slab in our DFT code, 3 runs (56 to 152 atoms): 25 to 223 s each on 16 vCPUs (AMD EPYC, Intel Xeon)."]}